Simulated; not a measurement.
{"material": "amorphous Ge₃₈S₆₂", "family": "chalcogenide glasses", "design": {"Ge": 38, "As": 0, "Sb": 0, "Si": 0, "Ga": 0, "chalcogens": {"S": 100}}, "nominal_atomic_percent": {"Ge": 38, "S": 62.0}, "method": "One small cell of this glass, which a learned potential quenched from the melt. r²SCAN-D3 in the DFT code relaxed the atoms without spin, in a cell whose volume the potential had set, and HSE06 was run on the result. A gap lies between a cell's highest filled and lowest empty levels at Γ. The gap without tail states leaves about four orbitals per hundred atoms out of each band. The formation energy is from the elements' crystals, with no correction. The quench is many orders of magnitude faster than any real melt's, and the glass has no hydrogen or pores, so a deposited film may be denser or lighter. This composition may crystallise or unmix when it is really melted. In tests r²SCAN-D3 lowered the potential's resting cells by 20 to 75 meV/atom, so the potential's structures are approximate.", "check_against_measurements": "None of these values has been checked against measurements.", "atoms_in_the_cell": {"Ge": 30, "S": 49}, "shows_crystalline_order": false, "formation_energy_ev_per_atom": -0.256, "r2scan_gap_ev": 1.534, "r2scan_gap_without_tail_states_ev": 2.189, "hse06_gap_ev": 2.087, "hse06_gap_without_tail_states_ev": 2.784, "relaxation": {"converged": true, "steps": 13, "energy_change_ev": -1.801, "largest_force_left_ev_per_angstrom": 0.03}, "structure_from_the_learned_potential": {"cubic_cell_side_angstrom": 12.861, "positions_angstrom": {"Ge": [[11.041, 5.892, 12.388], [8.78, 12.748, 12.674], [0.16, 6.239, 6.433], [11.165, 9.145, 4.958], [1.034, 0.924, 1.32], [6.938, 2.321, 8.037], [6.036, 7.68, 6.013], [1.139, 4.814, 1.447], [3.803, 2.63, 2.544], [6.201, 7.487, 11.944], [3.048, 4.002, 8.406], [0.139, 12.148, 4.294], [8.874, 3.153, 10.84], [9.113, 7.413, 7.997], [1.198, 11.903, 11.199], [5.962, 5.15, 10.732], [12.247, 5.691, 3.121], [2.667, 1.433, 5.797], [3.57, 0.867, 9.103], [1.483, 6.977, 9.739], [12.384, 9.497, 11.242], [8.157, 8.384, 1.837], [9.176, 8.83, 11.19], [4.969, 7.681, 2.673], [7.827, 1.498, 5.311], [2.86, 6.643, 11.809], [1.703, 8.922, 3.881], [10.591, 1.417, 3.074], [7.067, 1.423, 1.996], [3.337, 7.944, 7.11]], "S": [[5.057, 6.727, 7.849], [0.006, 0.651, 12.218], [0.813, 5.241, 8.374], [9.123, 6.913, 3.539], [7.261, 3.834, 12.188], [3.349, 12.12, 10.644], [8.418, 3.871, 8.74], [4.172, 8.434, 11.977], [6.588, 6.614, 1.19], [11.488, 7.779, 6.926], [2.862, 3.593, 6.119], [2.06, 8.858, 8.645], [1.597, 6.977, 0.756], [2.1, 6.932, 5.459], [5.475, 1.981, 9.694], [8.034, 8.578, 6.259], [12.222, 7.427, 10.42], [2.817, 4.555, 3.02], [1.351, 11.857, 2.433], [12.174, 4.683, 5.143], [3.741, 0.898, 3.939], [5.939, 3.297, 2.37], [6.3, 3.01, 5.992], [10.04, 5.518, 2.428], [0.473, 10.256, 5.51], [8.965, 0.945, 10.609], [1.816, 2.176, 9.212], [3.977, 4.711, 11.905], [12.617, 2.311, 2.578], [6.473, 9.436, 2.997], [10.66, 9.731, 12.613], [7.214, 9.57, 11.893], [3.828, 0.002, 7.076], [12.548, 11.133, 9.723], [9.067, 6.614, 11.376], [6.486, 0.209, 0.261], [9.216, 1.99, 1.33], [7.204, 0.037, 3.755], [10.957, 3.784, 11.348], [10.844, 12.132, 3.582], [4.536, 9.389, 5.922], [9.755, 2.54, 4.817], [0.477, 0.946, 5.773], [3.002, 1.787, 0.633], [9.519, 9.445, 9.111], [7.986, 0.481, 7.302], [5.751, 6.233, 4.377], [12.435, 7.991, 3.225], [1.316, 10.011, 12.417]]}}, "structure_relaxed_by_dft": {"cubic_cell_side_angstrom": 12.861, "positions_angstrom": {"Ge": [[11.17, 5.603, 12.394], [8.649, 12.508, 12.849], [0.211, 6.434, 6.4], [11.243, 9.262, 4.982], [0.866, 0.997, 1.281], [7.036, 2.067, 8.044], [6.196, 7.799, 5.969], [1.286, 4.818, 1.184], [3.699, 2.662, 2.614], [6.162, 7.153, 11.782], [3.11, 4.081, 8.449], [0.072, 12.334, 4.333], [8.823, 2.852, 10.924], [9.078, 7.437, 8.043], [1.246, 11.954, 11.214], [5.96, 4.751, 10.46], [12.408, 5.866, 2.927], [2.616, 1.481, 5.837], [3.461, 0.898, 9.097], [1.556, 7.177, 9.682], [12.486, 9.584, 11.278], [7.549, 8.116, 1.666], [9.352, 8.546, 11.379], [4.786, 7.593, 2.899], [7.878, 1.363, 5.382], [3.007, 6.77, 11.726], [1.779, 9.036, 3.86], [10.471, 1.422, 3.103], [6.888, 1.189, 2.09], [3.518, 8.19, 7.075]], "S": [[5.156, 6.914, 7.823], [12.818, 0.651, 12.16], [0.873, 5.435, 8.334], [9.352, 7.502, 2.851], [7.166, 3.692, 12.134], [3.38, 12.218, 10.697], [8.517, 3.559, 8.802], [4.354, 8.507, 11.615], [6.232, 6.391, 1.192], [11.655, 8.027, 6.989], [3.07, 3.585, 6.196], [2.133, 9.037, 8.525], [1.742, 7.07, 0.638], [2.163, 7.153, 5.462], [5.445, 1.887, 9.625], [8.144, 8.74, 6.304], [12.328, 7.605, 10.307], [2.822, 4.637, 2.988], [1.137, 11.96, 2.427], [12.225, 4.944, 5.057], [3.624, 0.892, 3.97], [5.883, 3.132, 2.464], [6.414, 2.891, 6.073], [10.148, 5.692, 2.198], [0.518, 10.455, 5.494], [8.938, 0.648, 10.768], [1.827, 2.317, 9.312], [4.013, 4.82, 11.913], [12.353, 2.431, 2.374], [6.37, 9.452, 2.879], [10.808, 9.57, 12.702], [7.462, 9.193, 12.459], [3.529, 12.753, 7.133], [12.613, 11.192, 9.73], [9.197, 6.362, 11.459], [6.286, 0.031, 0.382], [9.022, 1.768, 1.392], [7.203, 12.752, 3.88], [10.839, 3.464, 11.673], [10.746, 12.186, 3.796], [4.665, 9.518, 5.742], [9.639, 2.634, 4.755], [0.375, 1.195, 5.692], [2.838, 1.848, 0.707], [9.129, 9.37, 9.356], [8.081, 0.235, 7.299], [5.939, 6.253, 4.465], [12.491, 8.171, 3.195], [1.417, 10.099, 12.461]]}}, "run_times": ["a learned potential's quench at 0.5 K/ps in LAMMPS, 4 melts to a run, 4 runs (400 atoms): 5,753 to 7,668 s each on 4 vCPUs (AMD EPYC, Intel Xeon).", "a learned potential's quench of 6 small cells in LAMMPS (79 atoms): 331 s on 4 vCPUs (AMD EPYC).", "r²SCAN-D3 relaxation, 6 runs (79 atoms): 71 to 224 s each on 16 vCPUs (AMD EPYC, Intel Xeon).", "r²SCAN-D3 single point, 6 runs (79 atoms): 7 to 16 s each on 16 vCPUs (AMD EPYC, Intel Xeon).", "HSE06 single point, 6 runs (79 atoms): 19 to 30 s each on 16 vCPUs (AMD EPYC)."]}